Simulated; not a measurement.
{"formula": "KAgCmTe3", "space_group": "Cmcm", "property": "orbital make-up of the electronic states", "method": {"name": "r²SCAN+rVV10, with Löwdin's projections of the states", "program": "our DFT code", "known_error": "In our tests on 61 crystals, our DFT code and VASP agreed within 0.05 eV on a centre and 1 point on a share nine times in ten, but another choice of orbitals often changes a share by 10 to 60% of itself, and typically moves a centre by 0.1 eV, or by 0.3 for an early metal's d and 0.7 for a metal's p."}, "notes": ["Our DFT code projects the states on free atoms' orbitals, made orthogonal by Löwdin's method, and our own script averages over energy, so counts and shares are approximate.", "A shell's centre is the mean energy of the middle 80% of its filled states, over all its element's atoms, and its marks are the means around their 10% and 90% points. Its count includes its share of the bonds, so a formally empty shell has one too.", "Energies are from the Fermi level, and states are counted down to −12 eV, or −17 for K 3p, Cm 6d, Te 5s and Te 5p. A shell may have gaps between its marks, so its centre is a mean and needn't be a level. Weight in a distant band can pull a mark far out, and the centre too.", "In reality the 5f states of Cm are much changed by spin–orbit coupling and by correlation, which are left out, so their figures are only a rough guide.", "Densities of states are of both spins, and are converged to about 5%, except beside narrow peaks and in dips. Those at the Fermi level are averaged over about 0.1 eV, so beside a steep edge they take in its tail.", "The empty d shell of K isn't projected on, though those of Ca, Sr and Ba are. So the other atoms' figures take in part of that weight, and can read up to about a fifth higher than they would beside one of those three.", "The rest of the states lies in shells that aren't named, such as most elements' outer s, or in no orbital, as between the atoms. Most metals' empty p shells aren't projected on, so their neighbours' counts and shares take in part of that weight.", "The d shell of Cm is wide enough to take in part of the neighbours' states, so its weight in the filled states and at the Fermi level can be too high.", "These states are calculated without spin–orbit coupling, which would split Te 5p.", "The remaining notes are on the crystal's structure and ground state.", "Nearly all the compounds of Cm from which the hull is built are copies of like elements' compounds, so a missing competing phase is likelier than usual."], "caution": "The crystal's structure or ground state is in some doubt; see the notes after the results.", "structure": {"cell": {"a": 4.388, "b": 15.249, "c": 11.621}, "sites": [["K", "4c", 0, 0.2469, 0.25], ["Ag", "4c", 0, 0.5405, 0.25], ["Cm", "4a", 0, 0, 0], ["Te", "4c", 0, 0.9268, 0.25], ["Te", "8f", 0, 0.3606, 0.5504]], "relaxed_in": "r²SCAN+rVV10", "starting_structure": "a guess, made by putting other elements into a structure that a learned potential had relaxed, and scaling its cell"}, "values": {"filled_shells": {"K 3p": {"electrons_per_atom": 6.0, "centre_eV": -13.66, "lower_mark_eV": -13.7, "upper_mark_eV": -13.6}, "Ag 4d": {"electrons_per_atom": 9.8, "centre_eV": -4.03, "lower_mark_eV": -4.4, "upper_mark_eV": -2.4}, "Cm 6d": {"electrons_per_atom": 2.1, "centre_eV": null, "lower_mark_eV": null, "upper_mark_eV": -0.7}, "Cm 5f": {"electrons_per_atom": 7.1, "centre_eV": -2.96, "lower_mark_eV": -3.1, "upper_mark_eV": -2.6}, "Te 5s": {"electrons_per_atom": 1.8, "centre_eV": -10.29, "lower_mark_eV": -10.8, "upper_mark_eV": -8.3}, "Te 5p": {"electrons_per_atom": 4.6, "centre_eV": -1.65, "lower_mark_eV": -3.7, "upper_mark_eV": -0.3}}, "states_at_the_fermi_level_per_eV_per_atom": 0.57, "mean_states_per_eV_per_atom_in_ranges_from_the_fermi_level": {"−1.5 to 0 eV": 0.99, "−0.3 to 0 eV": 0.86, "0 to 0.3 eV": 0.38, "0 to 1.5 eV": 0.11}, "shares_at_the_fermi_level_percent": {"Te 5p": 80, "Ag 4d": 8, "Cm 6d": 5, "Cm 5f": 4, "the rest": 3}, "states_at_the_fermi_level_per_eV_per_atom_of_its_element": {"Ag 4d": 0.26, "Cm 6d": 0.16, "Cm 5f": 0.15, "Te 5s": 0.006, "Te 5p": 0.92}}, "ground_state": {"method": "r²SCAN+rVV10", "program": "our DFT code", "energy_above_hull_meV_per_atom": 68, "magnetic_order": "antiferromagnetic", "kind_of_order_is_decided_in_this_method": false}, "notes_on_the_results": {"notes": ["Part of Cm 6d lies far down, among the s bands, which pull its lower mark down to −10.0 eV, and can pull its centre too, which comes out at −2.76 eV, so neither is given as a value.", "Within 1.5 eV of the Fermi level the density of states, per eV and atom and averaged over about 0.1 eV, is highest (1.12) at −1.35 eV. It stays above half of that from −2.28 to +0.03 eV, which reaches beyond those 1.5 eV. Within 1.5 eV of the Fermi level it is lowest (0.000) at +1.40 eV.", "The remaining notes are on the crystal's structure and ground state.", "The magnetic order is undecided, since the lowest states are too close to rank with confidence.", "Against the structure on which the magnetic orders were first compared, the lowest one's relaxation strains the crystal by up to 2.3% and shifts atoms by up to 0.09 Å.", "r²SCAN+rVV10 can choose the wrong magnetic order in a metal."]}, "run_times": {"this_property": ["Our DFT code, r²SCAN+rVV10 single point with density of states (24 atoms, 72 k-points, 450-point k-mesh for the density of states, spin-polarised): 20 min on 16 vCPUs (Intel Xeon)."]}}